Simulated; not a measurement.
{"series": "Reactions of Ru(C6H6) at models of a dielectric's sites", "what_changes": "the site", "about": "These values are gathered from the members' own records, and the series may have further members that aren't given here. A pair of members is compared in the methods that have both. The methods disagree on it if two put it in opposite orders, each by more than any stated margin, and it's otherwise too close to tell if one is within that margin. Signs are counted likewise. A percentage is null where the mean size is within the margin. Agreement between methods doesn't show that they're right.", "quantities": [{"quantity": "the reaction's enthalpy at 298 K, in kJ/mol", "methods_and_checks": ["Single points in def2-TZVPD in PySCF, on ωB97X-D3(BJ) structures (or in a few cases ωB97X-V's) that the learned potential OrbMol-v2 proposed, with harmonic thermal terms. Each is one reaction of free molecules in the gas, which was listed by rule, and the pair may react faster in another way. Against measurements on small molecules, ωB97M-V missed three of our five marks. Its reaction enthalpies are off by 7 kJ/mol on average (8%) in 27 cases with no transition metal, which passed, and by 20 (24%) in 14 with one, which missed. Its 16 rates of abstraction are off threefold on average, which passed. Its 12 other rates are off twentyfold, and their changes between like cases by 106%, which missed. The worst are its only two of transition metals: Ti(NMe2)4 with NH3 is ten million times too slow, for no known reason, and Fe(CO)4 with H2, which changes spin, 20,000 times too fast. Its 20 activation energies are off by 7 kJ/mol (42%), which missed. In that order CCSD(T), which lacks that Ti case, is off by 6%, 16%, elevenfold, eightfold and 21%. Four more cases have no calculated rate. Nearly all the rates are of silanes and germanes, and none is of Mo, W, Ru, Rh or Ir, nor of an exchange between centres, a silylation, an addition to an oxo or a transfer of O. The second reactant is a small molecule that stands for one site of a surface, and its other groups only cap the bonds that would go on into the solid. It's free in the gas, so it lacks the solid's stiffness, crowding and neighbouring sites, and a cap that bends round and binds can set a value or a trend. Each molecule is taken as a monomer, though some dimerise, as many of Al's do. No site's model was checked against a measurement on a surface. So a small difference between two sites may be chance."], "members": [{"member": "a phenolic hydroxyl (an oxidised carbon mask, or a resist, as C6H5OH), at its H–OC6H5: Ru(C6H6) + C6H5OH → RuH(OC6H5)(C6H6) (C6H6 is benzene, C6H6) (Ru(C6H6) as a triplet)", "note": "Ru(C6H6) is a fragment of the precursor Ru(C6H6)(chd), and the cost of making it is left out. In the product the new group has bent back and binds the metal again (Ru–C 2.18 Å, order 0.29; Ru–C 2.29 Å, order 0.45), which lowers its enthalpy and entropy. A surface may not allow that, unless it's by a neighbouring group of the site itself. Its own record has other doubts.", "ωB97M-V": -178.7, "PW6B95-D3(BJ)": -179.3, "PBE0-D3(BJ)": -180.6, "r²SCAN-D4": -217.1}, {"member": "a silanol on nitride (silicon nitride, as Si(OH)(NH2)3), at its H–OSi(NH2)3: Ru(C6H6) + Si(OH)(NH2)3 → RuH(OSi(NH2)3)(C6H6) (C6H6 is benzene, C6H6) (Ru(C6H6) as a triplet)", "note": "Ru(C6H6) is a fragment of the precursor Ru(C6H6)(chd), and the cost of making it is left out. In the product the new group has bent back and binds the metal again (Ru–N 2.14 Å, order 0.49), which lowers its enthalpy and entropy. A surface may not allow that, unless it's by a neighbouring group of the site itself. Its own record has other doubts.", "ωB97M-V": -216.9, "PW6B95-D3(BJ)": -217.7, "PBE0-D3(BJ)": -217.7, "r²SCAN-D4": -253.0}, {"member": "a silanol, in a model with no Si–H (silica, as Si(OH)4), at its H–OSi(OH)3: Ru(C6H6) + Si(OH)4 → RuH(OSi(OH)3)(C6H6) (C6H6 is benzene, C6H6) (Ru(C6H6) as a triplet)", "note": "Ru(C6H6) is a fragment of the precursor Ru(C6H6)(chd), and the cost of making it is left out. In the product the new group has bent back and binds the metal again (Ru–O 2.19 Å, order 0.32), which lowers its enthalpy and entropy. A surface may not allow that, unless it's by a neighbouring group of the site itself. Its own record has other doubts.", "ωB97M-V": -179.7, "PW6B95-D3(BJ)": -179.0, "PBE0-D3(BJ)": -174.2, "r²SCAN-D4": -212.7}, {"member": "an amino group (silicon nitride, as Si(NH2)4), at its H–NHSi(NH2)3: Ru(C6H6) + Si(NH2)4 → RuH(NHSi(NH2)3)(C6H6) (C6H6 is benzene, C6H6) (Ru(C6H6) as a triplet)", "note": "Ru(C6H6) is a fragment of the precursor Ru(C6H6)(chd), and the cost of making it is left out. In the product the new group has bent back and binds the metal again (Ru–N 2.15 Å, order 0.48), which lowers its enthalpy and entropy. A surface may not allow that, unless it's by a neighbouring group of the site itself. Its own record has other doubts.", "ωB97M-V": -187.6, "PW6B95-D3(BJ)": -188.2, "PBE0-D3(BJ)": -191.4, "r²SCAN-D4": -221.4}, {"member": "an oxygen vacancy, which is an Si–Si bond (silica, as Si(OH)3(Si(OH)3)), at its Si–Si(OH)3: Ru(C6H6) + Si(OH)3(Si(OH)3) → Ru(Si(OH)3)2(C6H6) (C6H6 is benzene, C6H6) (Ru(C6H6) as a triplet)", "note": "Ru(C6H6) is a fragment of the precursor Ru(C6H6)(chd), and the cost of making it is left out. In the product the new group has bent back and binds the metal again (Ru–O 2.26 Å, order 0.40), which lowers its enthalpy and entropy. A surface may not allow that, unless it's by a neighbouring group of the site itself. Its own record has other doubts.", "ωB97M-V": -284.3, "PW6B95-D3(BJ)": -279.4, "PBE0-D3(BJ)": -276.4, "r²SCAN-D4": -303.1}], "agreement": {"margin": 4.0, "all methods": {"on_each_member's_sign": {"agree": 5, "disagree": 0}, "on_each_pair's_order": {"agree": 9, "disagree": 0, "too_close_to_tell": 1}}, "PW6B95-D3(BJ) against ωB97M-V": {"on_each_member's_sign": {"agree": 5, "disagree": 0}, "on_each_pair's_order": {"agree": 9, "disagree": 0, "too_close_to_tell": 1}, "mean_difference": 0.72, "mean_absolute_difference_as_percent_of_the_mean_size": 0.7, "mean_absolute_difference_in_changes_between_members_as_percent_of_their_mean_size": 5.1}, "PBE0-D3(BJ) against ωB97M-V": {"on_each_member's_sign": {"agree": 5, "disagree": 0}, "on_each_pair's_order": {"agree": 9, "disagree": 0, "too_close_to_tell": 1}, "mean_difference": 1.38, "mean_absolute_difference_as_percent_of_the_mean_size": 1.9, "mean_absolute_difference_in_changes_between_members_as_percent_of_their_mean_size": 12.4}, "r²SCAN-D4 against ωB97M-V": {"on_each_member's_sign": {"agree": 5, "disagree": 0}, "on_each_pair's_order": {"agree": 9, "disagree": 0, "too_close_to_tell": 1}, "mean_difference": -32.0, "mean_absolute_difference_as_percent_of_the_mean_size": 15.3, "mean_absolute_difference_in_changes_between_members_as_percent_of_their_mean_size": 17.0}}}, {"quantity": "the enthalpy of the fastest path's highest saddle over the free reactants at 298 K, in kJ/mol", "methods_and_checks": ["Single points in def2-TZVPD in PySCF, on ωB97X-D3(BJ) structures (or in a few cases ωB97X-V's) that the learned potential OrbMol-v2 proposed, with harmonic thermal terms. Each is one reaction of free molecules in the gas, which was listed by rule, and the pair may react faster in another way. Against measurements on small molecules, ωB97M-V missed three of our five marks. Its reaction enthalpies are off by 7 kJ/mol on average (8%) in 27 cases with no transition metal, which passed, and by 20 (24%) in 14 with one, which missed. Its 16 rates of abstraction are off threefold on average, which passed. Its 12 other rates are off twentyfold, and their changes between like cases by 106%, which missed. The worst are its only two of transition metals: Ti(NMe2)4 with NH3 is ten million times too slow, for no known reason, and Fe(CO)4 with H2, which changes spin, 20,000 times too fast. Its 20 activation energies are off by 7 kJ/mol (42%), which missed. In that order CCSD(T), which lacks that Ti case, is off by 6%, 16%, elevenfold, eightfold and 21%. Four more cases have no calculated rate. Nearly all the rates are of silanes and germanes, and none is of Mo, W, Ru, Rh or Ir, nor of an exchange between centres, a silylation, an addition to an oxo or a transfer of O. The second reactant is a small molecule that stands for one site of a surface, and its other groups only cap the bonds that would go on into the solid. It's free in the gas, so it lacks the solid's stiffness, crowding and neighbouring sites, and a cap that bends round and binds can set a value or a trend. Each molecule is taken as a monomer, though some dimerise, as many of Al's do. No site's model was checked against a measurement on a surface. So a small difference between two sites may be chance."], "members": [{"member": "a phenolic hydroxyl (an oxidised carbon mask, or a resist, as C6H5OH), at its H–OC6H5: Ru(C6H6) + C6H5OH → RuH(OC6H5)(C6H6) (C6H6 is benzene, C6H6) (Ru(C6H6) as a triplet)", "note": "Ru(C6H6) is a fragment of the precursor Ru(C6H6)(chd), and the cost of making it is left out. The highest saddle is also held by another of the model's groups (Ru–C 2.10 Å, order 0.44; Ru–C 2.27 Å, order 0.51). Unless that is a neighbouring group of the site itself, a surface may not offer it, so the saddle may lie too low. Its own record has other doubts.", "ωB97M-V": -43.3, "PW6B95-D3(BJ)": -49.3, "PBE0-D3(BJ)": -55.1, "r²SCAN-D4": -88.4}, {"member": "a silanol on nitride (silicon nitride, as Si(OH)(NH2)3), at its H–OSi(NH2)3: Ru(C6H6) + Si(OH)(NH2)3 → RuH(OSi(NH2)3)(C6H6) (C6H6 is benzene, C6H6) (Ru(C6H6) as a triplet)", "note": "Ru(C6H6) is a fragment of the precursor Ru(C6H6)(chd), and the cost of making it is left out. The highest saddle is also held by another of the model's groups (Ru–N 2.19 Å, order 0.42). Unless that is a neighbouring group of the site itself, a surface may not offer it, so the saddle may lie too low. Its own record has other doubts.", "ωB97M-V": -67.0, "PW6B95-D3(BJ)": -72.1, "PBE0-D3(BJ)": -73.1, "r²SCAN-D4": -99.0}, {"member": "a silanol, in a model with no Si–H (silica, as Si(OH)4), at its H–OSi(OH)3: Ru(C6H6) + Si(OH)4 → RuH(OSi(OH)3)(C6H6) (C6H6 is benzene, C6H6) (Ru(C6H6) as a triplet)", "note": "Ru(C6H6) is a fragment of the precursor Ru(C6H6)(chd), and the cost of making it is left out. The highest saddle is also held by another of the model's groups (Ru–O 2.26 Å, order 0.27). Unless that is a neighbouring group of the site itself, a surface may not offer it, so the saddle may lie too low. Its own record has other doubts.", "ωB97M-V": -19.2, "PW6B95-D3(BJ)": -23.1, "PBE0-D3(BJ)": -19.3, "r²SCAN-D4": -48.3}, {"member": "an amino group (silicon nitride, as Si(NH2)4), at its H–NHSi(NH2)3: Ru(C6H6) + Si(NH2)4 → RuH(NHSi(NH2)3)(C6H6) (C6H6 is benzene, C6H6) (Ru(C6H6) as a triplet)", "note": "Ru(C6H6) is a fragment of the precursor Ru(C6H6)(chd), and the cost of making it is left out. The highest saddle is also held by another of the model's groups (Ru–N 2.19 Å, order 0.42). Unless that is a neighbouring group of the site itself, a surface may not offer it, so the saddle may lie too low. Its own record has other doubts.", "ωB97M-V": -76.1, "PW6B95-D3(BJ)": -83.0, "PBE0-D3(BJ)": -87.8, "r²SCAN-D4": -110.8}], "agreement": {"margin": 4.0, "all methods": {"on_each_member's_sign": {"agree": 4, "disagree": 0}, "on_each_pair's_order": {"agree": 6, "disagree": 0}}, "PW6B95-D3(BJ) against ωB97M-V": {"on_each_member's_sign": {"agree": 4, "disagree": 0}, "on_each_pair's_order": {"agree": 6, "disagree": 0}, "mean_difference": -5.48, "mean_absolute_difference_as_percent_of_the_mean_size": 10.7, "mean_absolute_difference_in_changes_between_members_as_percent_of_their_mean_size": 5.1}, "PBE0-D3(BJ) against ωB97M-V": {"on_each_member's_sign": {"agree": 4, "disagree": 0}, "on_each_pair's_order": {"agree": 6, "disagree": 0}, "mean_difference": -7.43, "mean_absolute_difference_as_percent_of_the_mean_size": 14.4, "mean_absolute_difference_in_changes_between_members_as_percent_of_their_mean_size": 20.9}, "r²SCAN-D4 against ωB97M-V": {"on_each_member's_sign": {"agree": 4, "disagree": 0}, "on_each_pair's_order": {"agree": 6, "disagree": 0}, "mean_difference": -35.2, "mean_absolute_difference_as_percent_of_the_mean_size": 68.5, "mean_absolute_difference_in_changes_between_members_as_percent_of_their_mean_size": 26.1}}}]}